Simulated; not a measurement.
{"film": "amorphous In–Sn oxide (In:Sn = 5:1)", "defect": "an oxygen vacancy", "series": "Oxygen vacancies in amorphous In–Sn oxide (In:Sn = 5:1), from site to site", "method": "Plane-wave PAW DFT in our DFT code, at the one k-point (¼, ¼, ¼) and at the film's own fixed lattice. r²SCAN found the structures, with the middle of a smooth cutoff at 330 eV in the searches and then at 540 eV. HSE06, DD-PBE0 and HISS are single points at those structures, at 510 eV. DD-PBE0 has 1/ε∞ = 0.242 of exact exchange, by the film's calculated ε∞, and HISS is a double range-separated hybrid. An even number of electrons was relaxed without spin, and then tested for a lower magnetic state in r²SCAN, but in the hybrids only at saddles with a narrow gap. \"HSE06, relaxed\" is no single point, but has each structure converged again in HSE06. At each charge DFT relaxed starting structures about the site, and for a full shell that stayed there a learned potential proposed more. The lowest form at the site was taken, which needn't be the lowest in the cell. Where hops were searched, it then settled, step by step, into any lower minimum that it reaches with its electrons kept, either over less than 0.2 eV or, if that minimum is no hop away, by a way no higher than its lowest hop. Values are for the settled form unless they say otherwise. A vacancy lies at that O site of the perfect film which is left over when all O are matched to those by the least movement, so it can move while trapped electrons stay on some of the same metals. An ionised one often settles at another site, and its main level then includes that move. Annealing, which wasn't done, would let an ionised one find lower sites and the glass close up further about it, and so raise its levels. Where no other start held two electrons, some moved metals or an O by 1 to 3 Å to make room for them, and how fast such a form arises is unknown. A hop moves an O or H by over 1.5 Å to another site, or changes what an H is bonded to. It keeps any trapped electrons at every minimum and saddle on its way, and in r²SCAN has a barrier back of at least 0.15 eV. Its barrier is r²SCAN's highest saddle over the start, with no zero-point energy or correction for images. Where it has several, those within 0.1 eV of that one were tested too, and some lower ones, as where its prefactor is large. Its rate adds the waiting time over any of them that lengthens the wait by a quarter or more in some method. An untested one may still be the slowest. A rate is along that one way, and counts no time in any minimum but the start. A hop's end may fall further. A single hop may be undone, so these aren't the activation energies of diffusion. Climbing-image nudged elastic bands (NEBs) ran towards the likeliest neighbouring minima. A saddle was sought at each hump, and any that converged was relaxed down both sides, until saddles, or NEBs with no hump, joined the two ends, or a few rounds had run. The lowest hops found are given, with each sort of end in turn. Rates are from harmonic transition-state theory with quantum modes and no thermal expansion, times Skodje and Truhlar's tunnelling factor for a parabolic barrier. A prefactor is one saddle's rate divided by exp(−barrier/kT), so it includes the zero-point energy, which the barrier leaves out. Every method's rate has r²SCAN's prefactor, in which any other mode within 15 cm⁻¹ of zero counts as 15. The modes are the whole cell's, at the lower cutoff. Structures and charges are r²SCAN's. A metal counts as bonded to O and to H within 2.65 and 2.45 Å for In and 2.6 and 2.35 Å for Sn. A bond to O is broken or made if it passes that by 0.15 Å on both sides. Coordinates are in Å from the O, the vacant site, the H or the middle of two H.", "film's_making": "The film is modelled by 6 cubic and periodic cells of 155 atoms, with no surface and no hydrogen of their own. They're fully oxidised (In at +3, Sn at +4), so no cation dopes them, and they have no carriers. A learned potential cooled each from a melt, at 30 K/ps from 1,900 to 700 K, at no pressure. Its cations began mixed at random, and cells so small can't show whether they would separate. 3 more of this film's cells were dropped for beginning to crystallise. r²SCAN relaxed the cells to zero pressure, though a cube keeps a shear stress, mostly of 1 to 2 GPa, and aged them: it put a vacancy (neutral, and +2) or a proton at each O, or a hydride beside each metal atom, relaxed, undid that and relaxed again, and kept forms that were over 0.04 eV lower with no O–O or metal–metal bond. A wider search can still find lower ones. A sputtered or ALD film isn't made so, and its structure may differ.", "known_errors": "A random sample of defects was repeated, across some tens of amorphous oxides of In or Sn with various other cations. At the same structures, 55 r²SCAN barriers differed in VASP by 0.04 eV (root mean square; 5% of their mean). Against the RPA at the same structures, 227 barriers differed by 14% of their mean in r²SCAN, 8% in HSE06, 7% in DD-PBE0 and 18% in HISS (root mean squares). On average r²SCAN's were 7% lower, and HISS's 7% higher. The following tests are of the same methods in amorphous In–Ga–Zn oxides, and not in this film. At 34 sites r²SCAN's search was repeated with twice the effort and another seed. Of their 50 lowest barriers, 37 stayed within 0.05 eV. The rest moved by a median of 24%, and three several-fold, mostly as the defect began in another form. At the full cutoff and with opposite finite differences, 12 hops' r²SCAN prefactors moved by 0.08 of a decade (root mean square; 20%), but the harmonic approximation itself wasn't tested. Converged again in cells eight times as large, in r²SCAN at the lower cutoff, 61 barriers moved by 0.10 eV (root mean square; 12% of their mean), and most where the defect rearranges the film widely. Nine more had saddles whose filled level lay over r²SCAN's conduction edge or within 0.3 eV of it, and at least four of those ionised. Even with their electrons kept at the defect, the nine fell by 25% on average (17% in HSE06 at those structures), and two by over 75%. ", "lab_check": "Nothing that this method gives for defects in this film has been checked against measurements. Against six measured amorphous oxides with Sn or Mg, HSE06's gaps were on average 31% too narrow, and HISS's and DD-PBE0's 12 and 15% off (root mean squares). What follows is of the same method in oxides of In, Ga and Zn alone. We found no measured barrier or rate that is known to be this defect's, so these values are unchecked. Models of films' anneals and transistors' drift that were built on like calculations have missed their tests against measurements.", "cell": {"atoms": "In50 Sn10 O95", "side_Å": 12.69, "film's_density_g/cm³": 6.92}, "site": "cell 3, site 110 (In3Sn), an O that was chosen at random, apart from its cell's others", "charges": [{"charge": "+2", "start": {"vacant_O_site_in_the_perfect_film,_which_isn't_the_chosen_one": {"its_metals_(and_how_many_O_each_has)": "Sn at 2.02 Å (5 O), In at 2.28 Å (6 O), In at 2.30 Å (6 O), In at 2.52 Å (6 O)", "Bader_charge_e": -1.3, "electron's_potential_energy_over_the_mean_at_O_eV": 0.39}}, "search": "12 relaxations at neighbouring places, 21 NEBs and 24 saddles", "hops": [{"hop": "the vacancy moves", "saddles_on_the_way": 3, "at_the_highest": "a rearrangement on the way", "film's_change": {"furthest_move": "O by 1.54 Å", "move_over_0.5_Å": "8 O and 1 Sn", "bonds_broken": "5 In–O and 2 Sn–O", "bonds_made": "3 In–O and 2 Sn–O"}, "saddle": {"its_unstable_mode_moves_most": "O", "moving_O's_metals": "In at 2.06 Å (5 O), In at 2.17 Å (6 O), Sn at 2.44 Å (6 O)", "atoms_within_3.5_Å_of_the_moving_O_xyz": "O 0.00 0.00 0.00; In -1.31 0.97 1.25; In 2.11 0.51 0.12; Sn -0.57 -0.40 -2.34; O 1.97 -1.71 0.00; Sn 0.78 -1.93 1.64; O 1.29 0.36 -2.38; O -2.72 -0.50 0.50; O -0.37 -2.31 -1.64; O 0.10 2.37 1.98; O 1.81 2.53 -0.61; In -1.77 -2.63 0.00; O -1.18 -2.26 1.95; O -2.50 2.25 0.09; O 0.51 -0.75 3.27; O -2.57 -0.53 -2.32", "imaginary_wavenumber_cm⁻¹": 141}, "end": {"metals_about_the_emptied_site": "In2Sn"}, "end_over_the_start_eV": {"r²SCAN": 0.4, "HSE06": 0.4, "DD-PBE0": 0.4, "HISS": 0.44, "HSE06, relaxed": 0.36}, "barrier_eV": {"r²SCAN": 0.59, "HSE06": 0.7, "DD-PBE0": 0.69, "HISS": 0.91, "HSE06, relaxed": 0.66}, "barrier's_range_across_methods": {"eV": 0.32, "percent_of_their_mean": 45}, "zero-point_change_eV": -0.05, "rates": {"100 °C": {"prefactor_THz": 88.0, "log10_of_the_rate_per_second": {"r²SCAN": 6.0, "HSE06": 4.4, "DD-PBE0": 4.6, "HISS": 1.7, "HSE06, relaxed": 5.0}, "range_in_decades": 4.3}, "250 °C": {"prefactor_THz": 74.0, "log10_of_the_rate_per_second": {"r²SCAN": 8.2, "HSE06": 7.1, "DD-PBE0": 7.2, "HISS": 5.1, "HSE06, relaxed": 7.5}, "range_in_decades": 3.1}, "400 °C": {"prefactor_THz": 69.0, "log10_of_the_rate_per_second": {"r²SCAN": 9.4, "HSE06": 8.6, "DD-PBE0": 8.6, "HISS": 7.0, "HSE06, relaxed": 8.9}, "range_in_decades": 2.4}}}, {"hop": "the vacancy moves", "saddles_on_the_way": 1, "film's_change": {"furthest_move": "O by 1.87 Å", "move_over_0.5_Å": "6 O and 1 Sn", "bonds_broken": "1 Sn–O", "bonds_made": "3 In–O"}, "saddle": {"its_unstable_mode_moves_most": "O", "moving_O's_metals": "Sn at 1.91 Å (4 O), In at 2.03 Å (5 O)", "atoms_within_3.5_Å_of_the_moving_O_xyz": "O 0.00 0.00 0.00; Sn 1.31 -1.30 -0.48; In -1.67 0.40 1.08; O -1.99 1.90 -0.53; O -0.80 -1.14 2.46; O 1.11 -1.07 -2.41; O 1.11 2.07 -1.84; O -0.69 1.68 2.44; O 3.03 -0.34 -0.38; O 1.44 -2.96 0.55; In 2.78 1.78 -0.54; In 0.37 0.62 -3.29; In 0.59 0.28 3.32; In -0.25 3.33 -0.68", "imaginary_wavenumber_cm⁻¹": 94}, "end": {"metals_about_the_emptied_site": "In2Sn"}, "end_over_the_start_eV": {"r²SCAN": 0.37, "HSE06": 0.35, "DD-PBE0": 0.35, "HISS": 0.31, "HSE06, relaxed": 0.35}, "barrier_eV": {"r²SCAN": 0.76, "HSE06": 0.71, "DD-PBE0": 0.72, "HISS": 0.64, "HSE06, relaxed": 0.7}, "barrier's_range_across_methods": {"eV": 0.12, "percent_of_their_mean": 17}, "zero-point_change_eV": 0.01, "rates": {"100 °C": {"prefactor_THz": 3.6, "log10_of_the_rate_per_second": {"r²SCAN": 2.3, "HSE06": 2.9, "DD-PBE0": 2.9, "HISS": 3.9, "HSE06, relaxed": 3.1}, "range_in_decades": 1.7}, "250 °C": {"prefactor_THz": 4.1, "log10_of_the_rate_per_second": {"r²SCAN": 5.3, "HSE06": 5.8, "DD-PBE0": 5.7, "HISS": 6.4, "HSE06, relaxed": 5.9}, "range_in_decades": 1.2}, "400 °C": {"prefactor_THz": 4.4, "log10_of_the_rate_per_second": {"r²SCAN": 6.9, "HSE06": 7.3, "DD-PBE0": 7.3, "HISS": 7.8, "HSE06, relaxed": 7.4}, "range_in_decades": 0.9}}}, {"hop": "the vacancy moves", "saddles_on_the_way": 3, "at_the_highest": "a rearrangement on the way", "film's_change": {"furthest_move": "O by 2.40 Å", "move_over_0.5_Å": "4 O and 1 Sn", "bonds_broken": "3 In–O", "bonds_made": "6 In–O"}, "saddle": {"its_unstable_mode_moves_most": "O", "moving_O's_metals": "Sn at 2.02 Å (5 O), In at 2.20 Å (5 O)", "atoms_within_3.5_Å_of_the_moving_O_xyz": "O 0.00 0.00 0.00; Sn -1.51 -0.86 1.03; In 0.13 1.94 1.03; O -1.44 0.86 2.20; In -1.82 1.13 -1.89; In 2.54 -0.93 0.97; O -1.25 2.58 -0.45; O 0.61 -2.47 -1.75; O -2.15 -2.35 -0.27; In 2.22 -1.32 -2.12; O 3.26 -0.05 -0.75; O -0.90 -2.34 2.22; O 1.52 0.31 -3.09", "imaginary_wavenumber_cm⁻¹": 134}, "end": {"metals_about_the_emptied_site": "In2Sn"}, "end_over_the_start_eV": {"r²SCAN": 0.64, "HSE06": 0.71, "DD-PBE0": 0.71, "HISS": 0.77, "HSE06, relaxed": 0.68}, "barrier_eV": {"r²SCAN": 0.87, "HSE06": 0.96, "DD-PBE0": 0.96, "HISS": 1.08, "HSE06, relaxed": 0.92}, "barrier's_range_across_methods": {"eV": 0.21, "percent_of_their_mean": 22}, "zero-point_change_eV": -0.02, "rates": {"100 °C": {"prefactor_THz": 5.6, "log10_of_the_rate_per_second": {"r²SCAN": 1.0, "HSE06": -0.2, "DD-PBE0": -0.2, "HISS": -1.9, "HSE06, relaxed": 0.4}, "range_in_decades": 2.9}, "250 °C": {"prefactor_THz": 5.4, "log10_of_the_rate_per_second": {"r²SCAN": 4.4, "HSE06": 3.5, "DD-PBE0": 3.5, "HISS": 2.3, "HSE06, relaxed": 3.9}, "range_in_decades": 2.1}, "400 °C": {"prefactor_THz": 5.3, "log10_of_the_rate_per_second": {"r²SCAN": 6.2, "HSE06": 5.5, "DD-PBE0": 5.5, "HISS": 4.6, "HSE06, relaxed": 5.9}, "range_in_decades": 1.6}}}]}], "note_on_the_runs": "A run of rough relaxations has up to four, with the time of all and the steps of the longest.", "run_times": ["rough r²SCAN relaxations of a search, in our DFT code, 3 runs (154 atoms): 495 to 787 s each on 4 vCPUs (AMD EPYC, AMD EPYC 9755).", "rough r²SCAN bands, with their saddles and descents, in our DFT code, 21 runs (154 atoms): 509 to 6,208 s each on 4 vCPUs (AMD EPYC, AMD EPYC 9755, Intel Xeon).", "r²SCAN saddle search and single point, in our DFT code, 3 runs (154 atoms): 201 to 307 s each on 8 vCPUs (AMD EPYC).", "single points in HSE06, DD-PBE0, HISS, with the search for lower states, in our DFT code, 6 runs (154 atoms): 35 to 46 s each on one H100.", "HSE06 saddle search and single point, in our DFT code, 3 runs (154 atoms): 28 to 34 s each on one H100.", "r²SCAN relaxation and single point, in our DFT code, 3 runs (154 atoms): 203 to 246 s each on 8 vCPUs (AMD EPYC).", "HSE06 relaxation and single point, in our DFT code, 3 runs (154 atoms): 20 to 21 s each on one H100.", "the whole cell's rough r²SCAN force constants, by finite differences, in our DFT code, 4 runs (154 atoms): 139 to 186 s each on one H100."]}